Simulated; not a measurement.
{"formula": "La5CoSn2", "space_group": "Pbam", "property": "a calculation that gave no result", "of": {"calculation": "small strains"}, "method": {"name": "small strains, for the crystal as relaxed in r²SCAN", "program": "The DFT code for the ground state"}, "notes": ["The remaining notes are on the crystal's structure and ground state.", "r²SCAN can give a metal moments that are too large, or that the real one lacks, and can choose the wrong order."], "structure": {"cell": {"a": 8.409, "b": 12.485, "c": 4.838}, "sites": [["La", "2a", 0, 0, 0], ["La", "4g", 0.1163, 0.3116, 0], ["La", "4h", 0.194, 0.5661, 0.5], ["Co", "2c", 0, 0.5, 0], ["Sn", "4h", 0.089, 0.8287, 0.5]], "relaxed_in": "r²SCAN", "starting_structure": "a guess, made by putting other elements into another crystal's structure, and relaxing or resizing it with learned potentials"}, "ground_state": {"method": "r²SCAN", "program": "dft", "energy_above_hull_meV_per_atom": 0, "magnetic_order": "antiferromagnetic"}, "notes_on_the_results": {"notes": ["A strained cell's calculation didn't finish."]}, "run_times": {"this_calculation": ["r²SCAN relaxation in a fixed cell for the elastic constants (32 atoms, 165 k-points, spin-polarised, 9 steps): 3.2 h on 16 vCPUs (Intel Xeon).", "r²SCAN relaxation in a fixed cell for the elastic constants, unfinished (32 atoms, 165 k-points, spin-polarised): 5.7 h on 16 vCPUs (Intel Xeon).", "Together these used 141 vCPU-hours."]}}